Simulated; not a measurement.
{"series": "Single impacts of Ar at 50 eV on a rearranged form of amorphous Si₃N₄ with F and NH, at 75° from the normal", "what_changes": "the aim, and with it the azimuth", "about": "These values are gathered from the members' own records, and the series may have further members that aren't given here. A pair of members is compared in the methods that have both. The methods disagree on it if two put it in opposite orders, each by more than any stated margin, and it's otherwise too close to tell if one is within that margin. Signs are counted likewise. A percentage is null where the mean size is within the margin. Agreement between methods doesn't show that they're right.", "quantities": [{"quantity": "the share of its energy that the projectile takes away, in %", "methods_and_checks": ["Each value is from one trajectory of a neutral atom into a slab at rest, by Born–Oppenheimer dynamics in VASP in the functional that is named. It hasn't been checked against measurements. The periodic cells are small, which can change what leaves and the damage. Such cells were tested against much larger ones with Ar, on a learned potential. Where either cell lost an atom off its top, both lost as many in about 70%. The counts of broken bonds differed by 28% of their mean. Bonds are judged by distance."], "members": [{"member": "point 1 of an evenly scattered sequence", "note": "In r²SCAN: The Ar is reflected, and keeps 40.84 eV (81.7% of its energy). Nothing else leaves within 256 fs. No bond is left broken or new.", "r²SCAN": 81.7}, {"member": "point 2 of an evenly scattered sequence", "note": "In r²SCAN: The Ar is reflected, and keeps 27.97 eV (55.9% of its energy). Nothing else leaves within 289 fs. Once relaxed, atoms of the slab that have moved by over 1 Å: 1 Si and 2 F (the deepest began 1.0 Å beneath the host's top). The furthest move is 6.14 Å. Bonds between its remaining atoms that are broken: 1 Si–F. New ones: 1 Si–N and 1 Si–F (1.70 to 1.86 Å). Its own record lists a doubt.", "r²SCAN": 55.9}]}, {"quantity": "the projectile's greatest depth beneath the host's highest atom, in Å", "methods_and_checks": ["Each value is from one trajectory of a neutral atom into a slab at rest, by Born–Oppenheimer dynamics in VASP in the functional that is named. It hasn't been checked against measurements."], "members": [{"member": "point 1 of an evenly scattered sequence", "r²SCAN": -0.78}, {"member": "point 2 of an evenly scattered sequence", "note": "Its own record lists a doubt.", "r²SCAN": -1.48}]}, {"quantity": "the greatest kinetic energy of any of the slab's atoms, in eV", "methods_and_checks": ["Each value is from one trajectory of a neutral atom into a slab at rest, by Born–Oppenheimer dynamics in VASP in the functional that is named. It hasn't been checked against measurements."], "members": [{"member": "point 1 of an evenly scattered sequence", "r²SCAN": 3.93}, {"member": "point 2 of an evenly scattered sequence", "note": "Its own record lists a doubt.", "r²SCAN": 9.94}]}, {"quantity": "the potential energy at the step with the greatest force on the projectile, in eV", "methods_and_checks": ["Single points in VASP on structures from one r²SCAN trajectory for each member, counted from the slab at rest and the projectile far away. All the methods share those structures, and what an impact leaves is partly chance, so their agreement doesn't make a jump between members a trend. No such energy has been checked against a measurement."], "members": [{"member": "point 1 of an evenly scattered sequence", "r²SCAN": 7.21, "r²SCAN+rVV10": 7.07, "PBEsol": 6.8, "RPBE": 7.74}, {"member": "point 2 of an evenly scattered sequence", "note": "Its own record lists a doubt.", "r²SCAN": 13.02, "r²SCAN+rVV10": 12.88, "PBEsol": 12.34, "RPBE": 13.22}], "agreement": {"margin": 0.2, "all methods": {"on_each_member's_sign": {"agree": 2, "disagree": 0}, "on_each_pair's_order": {"agree": 1, "disagree": 0}}, "r²SCAN+rVV10 against r²SCAN": {"on_each_member's_sign": {"agree": 2, "disagree": 0}, "on_each_pair's_order": {"agree": 1, "disagree": 0}, "mean_difference": -0.14, "mean_absolute_difference_as_percent_of_the_mean_size": 1.4, "mean_absolute_difference_in_changes_between_members_as_percent_of_their_mean_size": 0.0}, "PBEsol against r²SCAN": {"on_each_member's_sign": {"agree": 2, "disagree": 0}, "on_each_pair's_order": {"agree": 1, "disagree": 0}, "mean_difference": -0.545, "mean_absolute_difference_as_percent_of_the_mean_size": 5.4, "mean_absolute_difference_in_changes_between_members_as_percent_of_their_mean_size": 4.6}, "RPBE against r²SCAN": {"on_each_member's_sign": {"agree": 2, "disagree": 0}, "on_each_pair's_order": {"agree": 1, "disagree": 0}, "mean_difference": 0.365, "mean_absolute_difference_as_percent_of_the_mean_size": 3.6, "mean_absolute_difference_in_changes_between_members_as_percent_of_their_mean_size": 5.7}}}]}